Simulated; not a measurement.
{"formula": "La3Al2Ge2", "space_group": "Immm", "property": "a calculation that gave no result", "of": {"calculation": "magnetocrystalline anisotropy", "settings": {"functional": "r2SCAN", "self-consistent": false}}, "method": {"name": "magnetocrystalline anisotropy, for the crystal as relaxed in r²SCAN", "program": "dft"}, "notes": ["The remaining notes are on the crystal's structure and ground state.", "r²SCAN can give a metal moments that are too large, or that the real one lacks, and can choose the wrong order."], "caution": "The crystal's structure or ground state is in some doubt; see the notes after the results.", "structure": {"cell": {"a": 4.175, "b": 4.549, "c": 19.331}, "sites": [["La", "2a", 0, 0, 0], ["La", "4j", 0.5, 0, 0.1873], ["Al", "4i", 0, 0, 0.4341], ["Ge", "4j", 0.5, 0, 0.3591]], "relaxed_in": "r²SCAN", "starting_structure": "a guess, made by putting other elements into a known structure and scaling its cell"}, "ground_state": {"method": "r²SCAN", "program": "dft", "energy_above_hull_meV_per_atom": 0, "magnetic_order": "antiferromagnetic"}, "notes_on_the_results": {"notes": ["The anisotropy is not settled, since the spins' response to spin–orbit coupling could not be solved.", "The remaining notes are on the crystal's structure and ground state.", "Learned potentials relaxed some other structures of this formula and put them higher, and DFT didn't calculate them, so one may still be lower."]}, "run_times": {"this_calculation": ["r²SCAN single point with force-theorem magnetic anisotropy, stopped by an error (14 atoms, 100 k-points, spin-polarised): 74 s on 16 vCPUs (AMD EPYC)."]}}